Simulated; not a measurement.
{"series": "Diffusion of Pt along grain boundaries of Mo (bcc)", "what_changes": "the boundary", "about": "These values are gathered from the members' own records, and the series may have further members that aren't given here. A pair of members is compared in the methods that have both. The methods disagree on it if two put it in opposite orders, each by more than any stated margin, and it's otherwise too close to tell if one is within that margin. Signs are counted likewise. A percentage is null where the mean size is within the margin. Agreement between methods doesn't show that they're right.", "quantities": [{"quantity": "activation energy in the easiest direction, in eV", "methods_and_checks": ["r²SCAN forms and saddles in the DFT code, from a learned potential's search, with the other methods as single points on those structures, scaled to their own lattices. They're at 0 K, with one defect in a small periodic cell. Each activation energy counts from the lowest state in its own cell, so a boundary that binds the mover can have a higher one than the crystal and still carry more. H, B, C, N and O were made to travel only as interstitials. This sort missed its lab check, of activation energies in metals. Differences between guests in one metal were off by 0.41 eV, or 148% of their measured size. Differences between metals' self-diffusion were off by 0.50 eV, or 54% of their measured size. Most guests' measurements are of the triple product, which includes segregation, and were compared with the route's top over the guest in the perfect crystal. The median of three of our higher-energy boundaries stood for a polycrystal. Each was taken in its easiest direction, though a real polycrystal needs the harder ones too."], "members": [{"member": "Σ3 (112)[1-10] symmetric tilt boundary", "r²SCAN": 3.87, "PBEsol": 3.76, "RPBE": 3.5}, {"member": "Σ5 (310)[001] symmetric tilt boundary", "note": "For Pt as an interstitial, or on a site beside an interstitial Mo atom, at the boundary: at its highest point in either direction the two sides have sheared by 0.5 Å, which one defect couldn't do to a wide boundary, so that barrier may depend on the cell's width.", "r²SCAN": 2.39, "PBEsol": 2.3, "RPBE": 2.24}, {"member": "Σ3 (111)[1-10] symmetric tilt boundary", "r²SCAN": 1.94, "PBEsol": 2.03, "RPBE": 1.82}, {"member": "Σ9 (114)[1-10] symmetric tilt boundary", "r²SCAN": 2.44, "PBEsol": 2.4, "RPBE": 2.25}, {"member": "Σ5 (210)[001] symmetric tilt boundary", "note": "For Pt in place of Mo, with one Mo vacancy, at the boundary: in this narrow cell it can travel through its periodic image, by a closed row of displaced atoms or by leaving a part of itself behind, which is no lone defect's route. Such forms, and the hops whose proposed paths do so, were set aside. For Pt as an interstitial, or on a site beside an interstitial Mo atom, at the boundary: in this narrow cell it can travel through its periodic image, by a closed row of displaced atoms or by leaving a part of itself behind, which is no lone defect's route. Such forms, and the hops whose proposed paths do so, were set aside. ", "r²SCAN": 2.04, "PBEsol": 2.11, "RPBE": 1.9}], "agreement": {"margin": 0.05, "all methods": {"on_each_member's_sign": {"agree": 5, "disagree": 0}, "on_each_pair's_order": {"agree": 9, "disagree": 0, "too_close_to_tell": 1}}, "PBEsol against r²SCAN": {"on_each_member's_sign": {"agree": 5, "disagree": 0}, "on_each_pair's_order": {"agree": 9, "disagree": 0, "too_close_to_tell": 1}, "mean_difference": -0.016, "mean_absolute_difference_as_percent_of_the_mean_size": 3.2, "mean_absolute_difference_in_changes_between_members_as_percent_of_their_mean_size": 13.1}, "RPBE against r²SCAN": {"on_each_member's_sign": {"agree": 5, "disagree": 0}, "on_each_pair's_order": {"agree": 9, "disagree": 0, "too_close_to_tell": 1}, "mean_difference": -0.194, "mean_absolute_difference_as_percent_of_the_mean_size": 7.6, "mean_absolute_difference_in_changes_between_members_as_percent_of_their_mean_size": 12.9}}}, {"quantity": "segregation energy of the lowest state, in eV (negative where it's bound)", "methods_and_checks": ["r²SCAN forms and saddles in the DFT code, from a learned potential's search, with the other methods as single points on those structures, scaled to their own lattices. They're at 0 K, with one defect in a small periodic cell. Each activation energy counts from the lowest state in its own cell, so a boundary that binds the mover can have a higher one than the crystal and still carry more. H, B, C, N and O were made to travel only as interstitials. This sort missed its lab check, of activation energies in metals. Differences between guests in one metal were off by 0.41 eV, or 148% of their measured size. Differences between metals' self-diffusion were off by 0.50 eV, or 54% of their measured size. Most guests' measurements are of the triple product, which includes segregation, and were compared with the route's top over the guest in the perfect crystal. The median of three of our higher-energy boundaries stood for a polycrystal. Each was taken in its easiest direction, though a real polycrystal needs the harder ones too."], "members": [{"member": "Σ3 (112)[1-10] symmetric tilt boundary", "r²SCAN": -0.62, "PBEsol": -0.6, "RPBE": -0.58}, {"member": "Σ5 (310)[001] symmetric tilt boundary", "note": "For Pt as an interstitial, or on a site beside an interstitial Mo atom, at the boundary: at its highest point in either direction the two sides have sheared by 0.5 Å, which one defect couldn't do to a wide boundary, so that barrier may depend on the cell's width.", "r²SCAN": -0.91, "PBEsol": -0.89, "RPBE": -0.87}, {"member": "Σ3 (111)[1-10] symmetric tilt boundary", "r²SCAN": -1.46, "PBEsol": -1.34, "RPBE": -1.33}, {"member": "Σ9 (114)[1-10] symmetric tilt boundary", "r²SCAN": -1.4, "PBEsol": -1.32, "RPBE": -1.26}, {"member": "Σ5 (210)[001] symmetric tilt boundary", "note": "For Pt in place of Mo, with one Mo vacancy, at the boundary: in this narrow cell it can travel through its periodic image, by a closed row of displaced atoms or by leaving a part of itself behind, which is no lone defect's route. Such forms, and the hops whose proposed paths do so, were set aside. For Pt as an interstitial, or on a site beside an interstitial Mo atom, at the boundary: in this narrow cell it can travel through its periodic image, by a closed row of displaced atoms or by leaving a part of itself behind, which is no lone defect's route. Such forms, and the hops whose proposed paths do so, were set aside. ", "r²SCAN": -1.18, "PBEsol": -1.12, "RPBE": -1.11}], "agreement": {"margin": 0.05, "all methods": {"on_each_member's_sign": {"agree": 5, "disagree": 0}, "on_each_pair's_order": {"agree": 9, "disagree": 0, "too_close_to_tell": 1}}, "PBEsol against r²SCAN": {"on_each_member's_sign": {"agree": 5, "disagree": 0}, "on_each_pair's_order": {"agree": 9, "disagree": 0, "too_close_to_tell": 1}, "mean_difference": 0.06, "mean_absolute_difference_as_percent_of_the_mean_size": 5.4, "mean_absolute_difference_in_changes_between_members_as_percent_of_their_mean_size": 12.0}, "RPBE against r²SCAN": {"on_each_member's_sign": {"agree": 5, "disagree": 0}, "on_each_pair's_order": {"agree": 10, "disagree": 0}, "mean_difference": 0.084, "mean_absolute_difference_as_percent_of_the_mean_size": 7.5, "mean_absolute_difference_in_changes_between_members_as_percent_of_their_mean_size": 13.4}}}, {"quantity": "activation energy in the easiest direction less the perfect crystal's, in eV", "methods_and_checks": ["r²SCAN forms and saddles in the DFT code, from a learned potential's search, with the other methods as single points on those structures, scaled to their own lattices. They're at 0 K, with one defect in a small periodic cell. Each activation energy counts from the lowest state in its own cell, so a boundary that binds the mover can have a higher one than the crystal and still carry more. H, B, C, N and O were made to travel only as interstitials. This sort missed its lab check, of activation energies in metals. Differences between guests in one metal were off by 0.41 eV, or 148% of their measured size. Differences between metals' self-diffusion were off by 0.50 eV, or 54% of their measured size. Most guests' measurements are of the triple product, which includes segregation, and were compared with the route's top over the guest in the perfect crystal. The median of three of our higher-energy boundaries stood for a polycrystal. Each was taken in its easiest direction, though a real polycrystal needs the harder ones too."], "members": [{"member": "Σ3 (112)[1-10] symmetric tilt boundary", "r²SCAN": 0.02, "PBEsol": 0.09, "RPBE": 0.07}, {"member": "Σ5 (310)[001] symmetric tilt boundary", "note": "For Pt as an interstitial, or on a site beside an interstitial Mo atom, at the boundary: at its highest point in either direction the two sides have sheared by 0.5 Å, which one defect couldn't do to a wide boundary, so that barrier may depend on the cell's width.", "r²SCAN": -1.46, "PBEsol": -1.37, "RPBE": -1.18}, {"member": "Σ3 (111)[1-10] symmetric tilt boundary", "r²SCAN": -1.91, "PBEsol": -1.64, "RPBE": -1.61}, {"member": "Σ9 (114)[1-10] symmetric tilt boundary", "r²SCAN": -1.41, "PBEsol": -1.27, "RPBE": -1.18}, {"member": "Σ5 (210)[001] symmetric tilt boundary", "note": "For Pt in place of Mo, with one Mo vacancy, at the boundary: in this narrow cell it can travel through its periodic image, by a closed row of displaced atoms or by leaving a part of itself behind, which is no lone defect's route. Such forms, and the hops whose proposed paths do so, were set aside. For Pt as an interstitial, or on a site beside an interstitial Mo atom, at the boundary: in this narrow cell it can travel through its periodic image, by a closed row of displaced atoms or by leaving a part of itself behind, which is no lone defect's route. Such forms, and the hops whose proposed paths do so, were set aside. ", "r²SCAN": -1.81, "PBEsol": -1.56, "RPBE": -1.53}], "agreement": {"margin": 0.05, "all methods": {"on_each_member's_sign": {"agree": 4, "disagree": 0, "too_close_to_tell": 1}, "on_each_pair's_order": {"agree": 9, "disagree": 0, "too_close_to_tell": 1}}, "PBEsol against r²SCAN": {"on_each_member's_sign": {"agree": 4, "disagree": 0, "too_close_to_tell": 1}, "on_each_pair's_order": {"agree": 9, "disagree": 0, "too_close_to_tell": 1}, "mean_difference": 0.164, "mean_absolute_difference_as_percent_of_the_mean_size": 12.4, "mean_absolute_difference_in_changes_between_members_as_percent_of_their_mean_size": 13.1}, "RPBE against r²SCAN": {"on_each_member's_sign": {"agree": 4, "disagree": 0, "too_close_to_tell": 1}, "on_each_pair's_order": {"agree": 9, "disagree": 0, "too_close_to_tell": 1}, "mean_difference": 0.228, "mean_absolute_difference_as_percent_of_the_mean_size": 17.2, "mean_absolute_difference_in_changes_between_members_as_percent_of_their_mean_size": 12.9}}}, {"quantity": "activation energy of that mover's dilute flux in the easiest direction less the perfect crystal's, in eV (with the segregation energy counted)", "methods_and_checks": ["r²SCAN forms and saddles in the DFT code, from a learned potential's search, with the other methods as single points on those structures, scaled to their own lattices. They're at 0 K, with one defect in a small periodic cell. Each activation energy counts from the lowest state in its own cell, so a boundary that binds the mover can have a higher one than the crystal and still carry more. H, B, C, N and O were made to travel only as interstitials. This sort missed its lab check, of activation energies in metals. Differences between guests in one metal were off by 0.41 eV, or 148% of their measured size. Differences between metals' self-diffusion were off by 0.50 eV, or 54% of their measured size. Most guests' measurements are of the triple product, which includes segregation, and were compared with the route's top over the guest in the perfect crystal. The median of three of our higher-energy boundaries stood for a polycrystal. Each was taken in its easiest direction, though a real polycrystal needs the harder ones too."], "members": [{"member": "Σ3 (112)[1-10] symmetric tilt boundary", "r²SCAN": -0.6, "PBEsol": -0.51, "RPBE": -0.51}, {"member": "Σ5 (310)[001] symmetric tilt boundary", "note": "For Pt as an interstitial, or on a site beside an interstitial Mo atom, at the boundary: at its highest point in either direction the two sides have sheared by 0.5 Å, which one defect couldn't do to a wide boundary, so that barrier may depend on the cell's width.", "r²SCAN": -2.37, "PBEsol": -2.26, "RPBE": -2.05}, {"member": "Σ3 (111)[1-10] symmetric tilt boundary", "r²SCAN": -3.37, "PBEsol": -2.98, "RPBE": -2.94}, {"member": "Σ9 (114)[1-10] symmetric tilt boundary", "r²SCAN": -2.8, "PBEsol": -2.59, "RPBE": -2.44}, {"member": "Σ5 (210)[001] symmetric tilt boundary", "note": "For Pt in place of Mo, with one Mo vacancy, at the boundary: in this narrow cell it can travel through its periodic image, by a closed row of displaced atoms or by leaving a part of itself behind, which is no lone defect's route. Such forms, and the hops whose proposed paths do so, were set aside. For Pt as an interstitial, or on a site beside an interstitial Mo atom, at the boundary: in this narrow cell it can travel through its periodic image, by a closed row of displaced atoms or by leaving a part of itself behind, which is no lone defect's route. Such forms, and the hops whose proposed paths do so, were set aside. ", "r²SCAN": -3.0, "PBEsol": -2.68, "RPBE": -2.63}], "agreement": {"margin": 0.05, "all methods": {"on_each_member's_sign": {"agree": 5, "disagree": 0}, "on_each_pair's_order": {"agree": 10, "disagree": 0}}, "PBEsol against r²SCAN": {"on_each_member's_sign": {"agree": 5, "disagree": 0}, "on_each_pair's_order": {"agree": 10, "disagree": 0}, "mean_difference": 0.224, "mean_absolute_difference_as_percent_of_the_mean_size": 9.2, "mean_absolute_difference_in_changes_between_members_as_percent_of_their_mean_size": 13.1}, "RPBE against r²SCAN": {"on_each_member's_sign": {"agree": 5, "disagree": 0}, "on_each_pair's_order": {"agree": 10, "disagree": 0}, "mean_difference": 0.314, "mean_absolute_difference_as_percent_of_the_mean_size": 12.9, "mean_absolute_difference_in_changes_between_members_as_percent_of_their_mean_size": 11.8}}}]}